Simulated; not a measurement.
{"property": "cleavage", "host": "Si", "host_structure": "diamond-cubic", "plane": "(3 1 1)", "series": ["The cleavage of diamond-cubic Si", "The cleavage of diamond-cubic crystals on (3 1 1)"], "definition": "The work of separation is the energy to part the crystal at a cut, per unit area, and so is the sum of the two new faces' energies. The rigid one moves the two sides apart with no atom relaxed, and the traction is its slope with the opening. The cut is the one with the lowest relaxed work that was found in the plane's own cell, and the lowest work also counts any wider cell that was searched. Griffith's toughness is the stress intensity at which a sharp mode-I crack on this plane releases the lowest work, by anisotropic elasticity in plane strain. It is given as a range over the directions of the crack's front. It leaves out lattice trapping and plastic flow, so a ductile metal's real toughness is far higher. The z axis is the plane's normal, so a slab's upper face is (3 1 1).", "method": "r²SCAN in VASP 6.6.1 (a patched build), on 22 atoms that are 18.0 Å thick, in a cell of 3.85 × 6.66 Å at 73°, with about 12.5 Å of vacuum once they're apart. The learned potential PET-MAD ranked 3 cuts of the plane's own cell, and searched the lowest for other forms, in 66 relaxations from shakes and bursts of heat. It searched 2 doubled cells and the 2×2 one likewise, for reconstructions and stepped cuts, in 3848 more. r²SCAN then relaxed the starts that are listed, and every value and structure here is DFT's. No atom was added or removed, and a reconstruction of a longer period would be missed. Proposed forms in which a layer peels off, or a whole dense plane of a clean face slides onto other sites, were left out, since in a metastable crystal they begin another phase. The slab's middle, with 6 of its atoms, was held as in the crystal. The rest was relaxed on 20 k-points, and the energy is on 60 k-points, with Gaussian smearing of 0.1 eV and, where its faces differ, a dipole correction. A relaxation had that only if the slab has a gap and its two vacuum levels differ by over 1 eV. The closed cell has the same points in the plane, and its cut was opened by lengthening its third vector, with fewer points along that as it opens. All values are from plane waves to 600 eV and the PAW dataset Si. Stresses were corrected for the basis's Pulay stress. Moments, parallel on each face, were tried on the atoms that lose bonds, in the rigid cut and in any low slab with a gap under 0.6 eV. A magnetic state is given if it's over 4 meV lower, so where moments are just setting in, a traction can be too high by a few per cent of the peak. PBEsol and r²SCAN+rVV10 repeated the key energies, and the traction at r²SCAN's peak, as single points on its structures, strained to their own lattices, but for r²SCAN+rVV10, which is on r²SCAN's. HSE06 repeated the relaxed work on the unstrained structures and 8 k-points, with r²SCAN's change to the finer mesh added. The other functionals had the starting moments of r²SCAN's magnetic states, and tried no others. Bader's charges are from critic2. Its grid moves them by up to 0.07 e among the perfect crystal's like atoms, whose mean is given. In Si's buckled faces they make the raised atoms positive, though those are usually held to take the electrons, so they aren't a measure of how the dangling bonds are filled. Neighbours are listed out to 2.87 Å, or to 1.22 times the nearest one's distance if that is more, and gaps are those on the k-mesh. There is no spin–orbit coupling, zero-point motion or temperature.", "known_errors": "On the cases calculated so far, the main method missed its check against published measurements, most of them taken from abstracts or at second hand: Griffith's toughness was off by 31% (0.18 MPa√m) at the median of 37 measured planes of brittle crystals, and too low in 25, and the order was right in 92% of the pairs whose measurements differ by over 30%. The plane of lowest toughness was one that is seen to cleave most readily in 36 of 47 crystals. In a sample of planes, a finer k-mesh or a thicker slab moved the work by under 1%, but by 3% where a face reconstructs deeply. Single points in a second code, our DFT code, on the same structures gave most works within 2%, and all within about 4%. With dispersion a slab still attracts its images: twice the vacuum raised such functionals' works by up to 0.013 J/m², which is 3% of a layered crystal's. A harder search of the wider cells was then added wherever a wider form competes, except in metallic elements, but such a plane may have a still lower one. The traction is that of the cut of the lowest rigid work, and on the learned potential another cut's peak is over 10% lower in 4% of planes.", "doubts": ["Some of these results are doubtful; see the notes after them."], "rigid_work_of_separation_J_per_m2": {"r2SCAN": 4.55, "PBEsol": 4.39, "r2SCAN+rVV10": 4.83}, "relaxed_work_of_separation_J_per_m2": {"r2SCAN": 3.57, "PBEsol": 3.18, "r2SCAN+rVV10": 3.82, "HSE06": 3.65}, "relaxed_work_of_separation_in_a_wider_cell_J_per_m2": {"r2SCAN": 3.0, "PBEsol": 2.73, "r2SCAN+rVV10": 3.27, "HSE06": 3.0}, "agreement_on_the_lowest_work": "The methods span 0.54 J/m², or 18% of their mean size.", "peak_traction_GPa": {"r2SCAN": 29.3, "PBEsol": 27.6, "r2SCAN+rVV10": 29.7}, "agreement_on_the_traction": "The methods span 2.1 GPa, or 7% of their mean size.", "opening_at_the_peak_r2SCAN_ang": 0.8, "Griffith_toughness_r2SCAN_MPa_sqrt_m": [0.72, 0.73], "stiffness_along_the_normal_r2SCAN_GPa": 187, "cut": {"bonds_broken_in_the_cell": "3 Si–Si of 2.36 Å", "outermost_atoms": "1 Si on both faces", "gap_between_its_atomic_planes_ang": 0.41, "bonds_broken_per_nm2": 12.2, "rigid_work_per_broken_bond_r2SCAN_eV": 2.32}, "perfect_crystal_r2SCAN": {"space_group": "Fd-3m (227)", "conventional_cell_to_which_the_indices_refer": {"a_ang": 5.44}, "gap_eV": 0.8, "atoms": [{"element": "Si", "neighbours_ang": "4 Si at 2.356", "bader_charge_e": 0.0}]}, "starts_on_the_coarser_mesh_r2SCAN": [{"start": "the rigid cut", "work_J_per_m2": 3.57, "ended": "as the one given"}, {"start": "the rigid cut", "cut": {"bonds_broken_in_the_cell": "3 Si–Si of 2.36 Å", "outermost_atoms": "1 Si on both faces", "gap_between_its_atomic_planes_ang": 1.23}, "work_J_per_m2": 3.82}, {"start": "a shake of the best", "work_J_per_m2": 3.57}, {"start": "the potential's lowest", "cells": 4, "cut": "another, which is stepped", "work_J_per_m2": 3.0, "ended": "as the one given"}, {"start": "the potential's lowest", "cells": 4, "cut": "another, which is stepped", "work_J_per_m2": 3.26}, {"start": "a trial of moments", "cells": 4, "cut": "another, which is stepped", "work_J_per_m2": 3.2}, {"start": "the potential's lowest", "cells": 2, "work_J_per_m2": 3.56}, {"start": "a shake of the best", "cells": 4, "cut": "another, which is stepped", "work_J_per_m2": 3.0}], "relaxed_slab_r2SCAN": {"slab_gap_eV": 0.0, "work_function_eV": 4.28, "outermost_atoms_of_either_face": [{"element": "Si", "depth_ang": 0.0, "moved_outwards_ang": -0.78, "moved_sideways_ang": 0.85, "neighbours_ang": "2 Si at 2.359, 1 Si at 2.534", "bader_charge_e": -0.08}, {"element": "Si", "depth_ang": 0.31, "moved_outwards_ang": 0.14, "moved_sideways_ang": 0.09, "neighbours_ang": "2 Si at 2.359, 1 Si at 2.429, 1 Si at 2.668", "bader_charge_e": -0.01}, {"element": "Si", "depth_ang": 0.76, "moved_outwards_ang": 0.1, "moved_sideways_ang": 0.21, "neighbours_ang": "2 Si at 2.365, 1 Si at 2.534, 1 Si at 2.668", "bader_charge_e": -0.02}, {"element": "Si", "depth_ang": 2.09, "moved_outwards_ang": 0.0, "moved_sideways_ang": 0.01, "neighbours_ang": "1 Si at 2.351, 3 Si at 2.367", "bader_charge_e": 0.06}, {"element": "Si", "depth_ang": 2.49, "moved_outwards_ang": 0.01, "moved_sideways_ang": 0.0, "neighbours_ang": "3 Si at 2.366, 1 Si at 2.429", "bader_charge_e": -0.01}], "structure": {"cell_ang": [[3.847, 0.0, 0.0], [1.923, 6.379, 0.0], [0.0, 0.0, 30.1]], "atoms_ang": ["Si 0.000 2.006 7.030", "Si 3.847 -5.704 7.337", "Si 1.923 -1.955 7.787", "Si 5.770 -8.684 9.117", "Si 3.847 -4.642 9.521", "Si 7.693 -11.600 10.766", "Si 5.770 -7.532 11.167", "Si 9.617 -14.499 12.396", "Si 7.693 -10.438 12.811", "Si 11.540 -17.397 14.041", "Si 9.617 -13.338 14.451", "Si 13.463 -20.297 15.681", "Si 11.540 -16.237 16.091", "Si 15.387 -23.196 17.321", "Si 13.463 -19.136 17.736", "Si 17.310 -26.103 18.966", "Si 15.387 -22.035 19.366", "Si 19.233 -28.992 20.611", "Si 17.310 -24.950 21.015", "Si 21.157 -31.680 22.345", "Si 19.233 -27.930 22.795", "Si 23.080 -35.640 23.102"]}}, "slab_in_the_wider_cell_r2SCAN": {"cell": "7.69 × 13.33 Å at 73°", "sort": "a stepped cut, which shares the atoms otherwise between the sides", "slab_gap_eV": 0.31, "ionisation_energy_of_the_highest_filled_level_which_may_be_a_surface_state_eV": 4.96, "outermost_atoms_of_the_upper_face": [{"element": "Si", "depth_ang": 0.0, "neighbours_ang": "1 Si at 2.350, 1 Si at 2.441, 1 Si at 2.473", "bader_charge_e": 0.2}, {"element": "Si", "depth_ang": 0.6, "neighbours_ang": "1 Si at 2.281, 1 Si at 2.350, 1 Si at 2.409, 1 Si at 2.520", "bader_charge_e": -0.03}, {"element": "Si", "depth_ang": 0.97, "neighbours_ang": "1 Si at 2.281, 1 Si at 2.385, 1 Si at 2.403, 1 Si at 2.647", "bader_charge_e": -0.18}, {"element": "Si", "depth_ang": 1.1, "neighbours_ang": "1 Si at 2.375, 1 Si at 2.394, 1 Si at 2.434", "bader_charge_e": 0.26}, {"element": "Si", "depth_ang": 1.2, "neighbours_ang": "1 Si at 2.306, 1 Si at 2.403, 2 Si at 2.438", "bader_charge_e": 0.1}], "outermost_atoms_of_the_lower_face": [{"element": "Si", "depth_ang": 0.0, "neighbours_ang": "1 Si at 2.270, 1 Si at 2.348, 1 Si at 2.378", "bader_charge_e": 0.3}, {"element": "Si", "depth_ang": 0.17, "neighbours_ang": "1 Si at 2.274, 1 Si at 2.341, 1 Si at 2.370", "bader_charge_e": 0.27}, {"element": "Si", "depth_ang": 0.42, "neighbours_ang": "1 Si at 2.424, 1 Si at 2.435, 1 Si at 2.586", "bader_charge_e": 0.19}, {"element": "Si", "depth_ang": 0.47, "neighbours_ang": "1 Si at 2.274, 1 Si at 2.334, 1 Si at 2.348", "bader_charge_e": -0.35}, {"element": "Si", "depth_ang": 0.74, "neighbours_ang": "1 Si at 2.270, 1 Si at 2.298, 1 Si at 2.340", "bader_charge_e": -0.38}], "structure": {"cell_ang": [[7.693, 0.0, 0.0], [3.847, 12.758, 0.0], [0.0, 0.0, 30.5]], "atoms_ang": ["Si 1.054 -3.227 6.868", "Si 5.889 0.886 7.842", "Si 6.459 -3.005 6.393", "Si 9.471 0.925 7.825", "Si -0.025 2.193 6.815", "Si 2.002 7.697 7.136", "Si 3.845 1.969 7.514", "Si 5.763 7.449 6.562", "Si 3.809 -5.986 7.817", "Si 7.690 -2.281 9.460", "Si 7.775 -6.157 7.743", "Si 11.549 -2.256 9.339", "Si 1.903 -1.494 8.180", "Si 3.852 4.269 8.381", "Si 5.824 -1.550 8.163", "Si 7.696 4.332 8.268", "Si 5.733 -8.714 9.646", "Si 9.588 -5.162 11.118", "Si 9.662 -8.729 9.648", "Si 13.441 -5.164 11.133", "Si 3.826 -4.643 9.828", "Si 5.781 1.733 10.055", "Si 7.650 -4.700 9.800", "Si 9.629 1.746 10.050", "Si 7.703 -11.644 11.218", "Si 11.536 -8.102 12.814", "Si 11.553 -11.677 11.219", "Si 15.385 -8.102 12.811", "Si 5.762 -7.473 11.610", "Si 7.722 -1.232 11.600", "Si 9.616 -7.473 11.604", "Si 11.556 -1.216 11.513", "Si 9.617 -14.514 12.802", "Si 13.463 -11.018 14.451", "Si 13.500 -14.516 12.811", "Si 17.310 -11.018 14.451", "Si 7.693 -10.438 13.221", "Si 9.617 -4.059 13.221", "Si 11.540 -10.438 13.221", "Si 13.463 -4.059 13.221", "Si 11.540 -17.397 14.451", "Si 15.387 -13.918 16.091", "Si 15.387 -17.397 14.451", "Si 19.233 -13.918 16.091", "Si 9.617 -13.338 14.861", "Si 11.540 -6.959 14.861", "Si 13.463 -13.338 14.861", "Si 15.387 -6.959 14.861", "Si 13.463 -20.297 16.091", "Si 17.287 -16.815 17.755", "Si 17.310 -20.297 16.091", "Si 21.174 -16.809 17.733", "Si 11.540 -16.237 16.501", "Si 13.463 -9.858 16.501", "Si 15.387 -16.237 16.501", "Si 17.310 -9.858 16.501", "Si 15.379 -23.231 17.671", "Si 19.254 -19.798 19.380", "Si 19.240 -23.190 17.779", "Si 23.113 -19.869 19.228", "Si 13.463 -19.147 18.144", "Si 15.376 -12.743 18.162", "Si 17.352 -19.155 18.130", "Si 19.201 -12.744 18.106", "Si 17.251 -25.946 19.386", "Si 21.261 -22.631 21.136", "Si 21.161 -26.036 19.401", "Si 24.991 -22.627 21.143", "Si 15.428 -22.166 19.738", "Si 17.205 -15.619 19.793", "Si 19.272 -22.090 19.916", "Si 21.052 -15.502 19.683", "Si 19.062 -28.254 21.129", "Si 23.116 -25.619 23.073", "Si 23.026 -28.969 20.864", "Si 26.982 -26.116 22.218", "Si 17.210 -25.040 21.620", "Si 19.270 -18.506 21.313", "Si 21.333 -25.057 21.578", "Si 23.210 -19.098 21.398", "Si 21.243 -31.337 22.737", "Si 25.355 -29.121 23.202", "Si 25.088 -31.411 22.590", "Si 29.230 -29.347 24.174", "Si 19.655 -28.075 23.572", "Si 22.025 -20.894 22.770", "Si 23.217 -28.048 22.970", "Si 24.342 -20.863 22.752"]}}, "notes_on_the_results": {"doubts": ["From either of two starts, a single point for PBEsol's value kept under half the moments of the state that it repeats, so it may be another magnetic state's."]}, "run_times": ["r²SCAN relaxation of the crystal, in VASP (2 atoms): 70 s on 16 vCPUs (AMD EPYC).", "a search of cuts and their faces on the learned potential PET-MAD (22 atoms): 212 s on 16 vCPUs (AMD EPYC).", "r²SCAN relaxation of a slab, in VASP, 2 runs (22 atoms): 635 to 1,457 s each on 16 vCPUs (AMD EPYC).", "r²SCAN trial of moments, in VASP, 2 runs (22 atoms): 340 to 519 s each on 16 vCPUs (AMD EPYC).", "r²SCAN relaxation of a slab, from a shake, in VASP (22 atoms): 436 s on 16 vCPUs (AMD EPYC).", "r²SCAN single point of a slab, in VASP, 5 runs (22 atoms): 100 to 934 s each on 16 vCPUs (AMD EPYC, Intel Xeon).", "r²SCAN single point of the closed cell, in VASP, 2 runs (22 atoms): 38 to 186 s each on 16 vCPUs (AMD EPYC).", "r²SCAN single point of a partly opened cut, in VASP, 10 runs (22 atoms): 226 to 1,243 s each on 16 vCPUs (AMD EPYC, Intel Xeon).", "PBEsol relaxation of the crystal, in VASP (2 atoms): 32 s on 16 vCPUs (AMD EPYC).", "PBEsol single point of the closed cell, in VASP (22 atoms): 75 s on 16 vCPUs (AMD EPYC).", "PBEsol single point of a slab, in VASP, 3 runs (22 atoms): 105 to 291 s each on 16 vCPUs (AMD EPYC, Intel Xeon).", "PBEsol single point of a partly opened cut, in VASP (22 atoms): 86 s on 16 vCPUs (AMD EPYC).", "r²SCAN+rVV10 single point of the closed cell, in VASP (22 atoms): 291 s on 16 vCPUs (AMD EPYC).", "r²SCAN+rVV10 single point of a slab, in VASP, 2 runs (22 atoms): 156 to 760 s each on 16 vCPUs (AMD EPYC).", "r²SCAN+rVV10 single point of a partly opened cut, in VASP (22 atoms): 551 s on 16 vCPUs (AMD EPYC).", "HSE06 single point of the closed cell, in VASP (22 atoms): 101 s on 32 vCPUs (AMD EPYC).", "HSE06 single point of a slab, in VASP, 3 runs (22 to 88 atoms): 534 to 3,358 s each on 32 vCPUs (AMD EPYC).", "a search of faces in a wider cell on the learned potential PET-MAD, 6 runs (44 to 88 atoms): 980 to 12,081 s each on 16 vCPUs (AMD EPYC, Intel Xeon).", "r²SCAN relaxation of a slab, in VASP, 5 runs (44 to 88 atoms): 195 to 11,515 s each on 32 vCPUs (AMD EPYC, Intel Xeon).", "r²SCAN trial of moments, in VASP, 3 runs (44 to 88 atoms): 1,073 to 4,097 s each on 32 vCPUs (AMD EPYC).", "r²SCAN relaxation of a slab, from a shake, in VASP, 2 runs (44 to 88 atoms): 686 to 2,445 s each on 32 vCPUs (AMD EPYC).", "r²SCAN single point of a slab, in VASP, 4 runs (88 atoms): 530 to 2,935 s each on 32 vCPUs (AMD EPYC).", "PBEsol single point of a slab, in VASP, 2 runs (88 atoms): 1,108 to 3,306 s each on 32 vCPUs (AMD EPYC, Intel Xeon).", "r²SCAN+rVV10 single point of a slab, in VASP, 2 runs (88 atoms): 1,999 to 3,870 s each on 32 vCPUs (AMD EPYC).", "r²SCAN phonons and stiffness of the unstrained crystal, in VASP (32 atoms): 748 s on 32 vCPUs (AMD EPYC)."]}